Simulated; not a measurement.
{"formula": "La2CuRhO6", "space_group": "P2_1/m", "property": "Bader charges", "method": {"name": "r²SCAN+U (U = 3 eV on Cu), with Bader's analysis of the density", "program": "our DFT code", "known_error": "In our tests on over 100 crystals, our DFT code's and VASP's mean charges of an element differed by 0.01 e in the median, and by about 0.3 e at most, in perchlorates, where our DFT code's match a calculation with all the electrons."}, "notes": ["Sites are numbered by element in the order of the structure's list, and are given only where an element's atoms differ by 0.05 e or more.", "A Bader charge is not an oxidation state: in a salt it's usually smaller, and in an alloy it also counts how the atoms share the space.", "Our own script averages the atoms' charges, and gives any maximum of the density on a bond between two like atoms of a non-metal or metalloid to those atoms.", "Electrons between the atoms, as in an electride, count as an atom's unless the density has a maximum there.", "The remaining notes are on the crystal's structure and ground state.", "r²SCAN+U can choose the wrong magnetic order, or give one to a crystal that really has none."], "caution": "The crystal's structure or ground state is in some doubt; see the notes after the results.", "values": {"mean_charges_e": {"La": 2.16, "Cu": 1.17, "Rh": 1.57, "O": -1.18}, "charges_of_unlike_sites_e": {"O1": -1.06, "O2": -1.08, "O3": -1.26, "O4": -1.27, "O5": -1.2, "O6": -1.07, "O7": -1.27, "O8": -1.2}, "mean_basin_volumes_Å3": {"La": 17.5, "Cu": 8.5, "Rh": 10.9, "O": 11.6}}, "structure": {"cell": {"a": 7.686, "b": 7.654, "c": 8.43, "beta": 91.52}, "sites": [["La", "2e", 0.2144, 0.25, 0.2486], ["La", "2e", 0.2278, 0.25, 0.7968], ["La", "2e", 0.7194, 0.25, 0.7854], ["La", "2e", 0.7224, 0.25, 0.2518], ["Cu", "2a", 0, 0, 0], ["Cu", "2b", 0.5, 0, 0], ["Rh", "2c", 0, 0, 0.5], ["Rh", "2d", 0.5, 0, 0.5], ["O", "2e", 0.075, 0.25, 0.5301], ["O", "2e", 0.4684, 0.25, 0.4317], ["O", "2e", 0.5397, 0.25, 0.0205], ["O", "2e", 0.9657, 0.25, 0.9703], ["O", "4f", 0.0429, 0.5413, 0.7305], ["O", "4f", 0.2479, 0.5513, 0.4441], ["O", "4f", 0.2507, 0.0386, 0.0388], ["O", "4f", 0.4507, 0.0447, 0.7287]], "relaxed_in": "r²SCAN+U (U = 3 eV on Cu)", "starting_structure": "a guess, made by putting other elements into another crystal's structure, and relaxing or resizing it with learned potentials"}, "ground_state": {"method": "r²SCAN+U", "program": "our DFT code", "energy_above_hull_meV_per_atom": 1, "magnetic_order": "ferrimagnetic", "kind_of_order_is_decided_in_this_method": false}, "notes_on_the_results": {"notes": ["The remaining notes are on the crystal's structure and ground state.", "The magnetic order is undecided, since the lowest states are too close to rank with confidence.", "In its magnetic order, a distortion shifts atoms by up to 0.04 Å, which is averaged out in the structure that is given.", "The ground state's Fermi level lies about 0.6 eV below a gap of about 0.5 eV, with 4 holes between them for every 40 atoms.", "The crystal comes out as a metal with its U, which suits insulators: a U favours moments, and an order of charges or orbitals that would open a gap can be missed.", "The ground state leaves out spin–orbit coupling, which is strong on Rh, and can change or remove the moments, and with them the order and any gap."]}, "run_times": {"this_property": ["Our DFT code, r²SCAN+U single point with Bader charges (40 atoms, 200 k-points, spin-polarised): 3.6 min on 32 vCPUs (Intel Xeon)."]}}